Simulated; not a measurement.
{"formula": "Ga2SbTe4", "space_group": "P4/nnc", "property": "Bader charges", "method": {"name": "r²SCAN+rVV10, with Bader's analysis of the density", "program": "our DFT code", "known_error": "In our tests on over 100 crystals, our DFT code's and VASP's mean charges of an element differed by 0.01 e in the median, and by about 0.3 e at most, in perchlorates, where our DFT code's match a calculation with all the electrons."}, "notes": ["A Bader charge is not an oxidation state: in a salt it's usually smaller, and in an alloy it also counts how the atoms share the space.", "Our own script averages the atoms' charges, and gives any maximum of the density on a bond between two like atoms of a non-metal or metalloid to those atoms.", "The values leave out spin–orbit coupling.", "The remaining notes are on the crystal's structure and ground state.", "Without spin–orbit coupling, a narrow gap in r²SCAN+rVV10 of a compound of Sb, Te, Hg or Tl can be too wide as well as too narrow."], "values": {"mean_charges_e": {"Ga": 0.69, "Sb": 0.49, "Te": -0.47}, "mean_basin_volumes_Å3": {"Ga": 16.7, "Sb": 31.1, "Te": 39.8}}, "structure": {"origin_choice": 2, "cell": {"a": 8.197, "c": 13.429}, "sites": [["Ga", "4c", 0.25, 0.75, 0.75], ["Ga", "4d", 0.25, 0.75, 0], ["Sb", "4e", 0.25, 0.25, 0.1361], ["Te", "16k", 0.0677, 0.5817, 0.126]], "relaxed_in": "r²SCAN+rVV10", "starting_structure": "a guess, made by putting other elements into another crystal's structure, and relaxing or resizing it with learned potentials"}, "ground_state": {"method": "r²SCAN+rVV10", "program": "our DFT code", "energy_above_hull_meV_per_atom": 3, "magnetic_order": "none"}, "run_times": {"this_property": ["Our DFT code, r²SCAN+rVV10 single point with Bader charges (28 atoms, 75 k-points): 34 s on 16 vCPUs (Intel Xeon)."]}}